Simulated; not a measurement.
{"series": "Adsorption of the hydrides of C, N, O and F on amorphous Al₂O₃ with 7.2 F per nm², beyond DFT", "what_changes": "the element", "about": "These values are gathered from the members' own records, and the series may have further members that aren't given here. A pair of members is compared in the methods that have both. The methods disagree on it if two put it in opposite orders, each by more than any stated margin, and it's otherwise too close to tell if one is within that margin. Signs are counted likewise. A percentage is null where the mean size is within the margin. Agreement between methods doesn't show that they're right.", "quantities": [{"quantity": "adsorption energy, in eV", "methods_and_checks": ["Plane-wave PAW DFT, with one adsorbate in a periodic slab's cell. A learned potential proposed the poses, r²SCAN+rVV10 relaxed the best, and the other functionals took its lowest structure, which they relaxed again on metals and left as it was elsewhere, so another form may be lower in them. Each value is for the lowest structure found in which the adsorbate stays whole, counted from the clean slab and the free adsorbate, and is negative for binding. A member that reacted in every start, or in effect in its lowest structure, is missing. Reactions weren't searched for and no barrier was calculated, so a member with no remark on a lower product may be only metastable too. Members can also differ in their cell, as each one's coverage shows, and unlike surfaces in their slab's thickness and in how fully they're ended. The methods beyond DFT are single points on r²SCAN+rVV10's structures. The RPA takes the whole slab and PBEsol's orbitals, and rSE adds renormalised single excitations. A CCSD(T)-corrected value is RPA+rSE's on the slab, or failing that r²SCAN+rVV10's, plus CCSD(T)'s difference from it on a capped cluster."], "members": [{"member": "NH3", "note": "0.9 per nm²; N bonded to the surface's Al at 2.00 Å, with 1 Al–F bond of the slab opened; counted from a metastable form of the clean slab; in r²SCAN+rVV10 its class is unchecked against measurements; in RPA+rSE its class is unchecked against measurements", "RPA+rSE": -1.71, "RPA": -1.64, "r²SCAN+rVV10": -1.74, "rev-vdW-DF2": -1.66, "RPBE-D3": -1.65, "HSE06-D3": -1.72, "ωB97M-V": -1.72}, {"member": "H2O", "note": "0.9 per nm²; O bonded to the surface's Al at 1.95 Å, hydrogen-bonded, with 1 Al–F bond of the slab opened; counted from a metastable form of the clean slab; in r²SCAN+rVV10 its class is unchecked against measurements; in RPA+rSE its class is unchecked against measurements", "RPA+rSE": -1.33, "RPA": -1.25, "r²SCAN+rVV10": -1.39, "rev-vdW-DF2": -1.27, "RPBE-D3": -1.21, "HSE06-D3": -1.32, "ωB97M-V": -1.35}, {"member": "HF", "note": "0.9 per nm²; F bonded to the surface's Al at 1.91 Å, hydrogen-bonded, with 1 Al–F bond of the slab opened; counted from a metastable form of the clean slab; the search also met a lower product of a reaction, at -1.89 eV in r²SCAN+rVV10; in r²SCAN+rVV10 its class is unchecked against measurements; in RPA+rSE its class is unchecked against measurements", "RPA+rSE": -0.91, "RPA": -0.8, "r²SCAN+rVV10": -1.0, "rev-vdW-DF2": -0.91, "RPBE-D3": -0.79, "HSE06-D3": -0.89, "ωB97M-V": -0.9}], "agreement": {"margin": 0.05, "all methods": {"on_each_member's_sign": {"agree": 3, "disagree": 0}, "on_each_pair's_order": {"agree": 3, "disagree": 0}}, "RPA against RPA+rSE": {"on_each_member's_sign": {"agree": 3, "disagree": 0}, "on_each_pair's_order": {"agree": 3, "disagree": 0}, "mean_difference": 0.0867, "mean_absolute_difference_as_percent_of_the_mean_size": 6.6, "mean_absolute_difference_in_changes_between_members_as_percent_of_their_mean_size": 5.0}, "r²SCAN+rVV10 against RPA+rSE": {"on_each_member's_sign": {"agree": 3, "disagree": 0}, "on_each_pair's_order": {"agree": 3, "disagree": 0}, "mean_difference": -0.06, "mean_absolute_difference_as_percent_of_the_mean_size": 4.6, "mean_absolute_difference_in_changes_between_members_as_percent_of_their_mean_size": 7.5}, "rev-vdW-DF2 against RPA+rSE": {"on_each_member's_sign": {"agree": 3, "disagree": 0}, "on_each_pair's_order": {"agree": 3, "disagree": 0}, "mean_difference": 0.0367, "mean_absolute_difference_as_percent_of_the_mean_size": 2.8, "mean_absolute_difference_in_changes_between_members_as_percent_of_their_mean_size": 7.5}, "RPBE-D3 against RPA+rSE": {"on_each_member's_sign": {"agree": 3, "disagree": 0}, "on_each_pair's_order": {"agree": 3, "disagree": 0}, "mean_difference": 0.1, "mean_absolute_difference_as_percent_of_the_mean_size": 7.6, "mean_absolute_difference_in_changes_between_members_as_percent_of_their_mean_size": 7.5}, "HSE06-D3 against RPA+rSE": {"on_each_member's_sign": {"agree": 3, "disagree": 0}, "on_each_pair's_order": {"agree": 3, "disagree": 0}, "mean_difference": 0.00667, "mean_absolute_difference_as_percent_of_the_mean_size": 1.0, "mean_absolute_difference_in_changes_between_members_as_percent_of_their_mean_size": 3.8}, "ωB97M-V against RPA+rSE": {"on_each_member's_sign": {"agree": 3, "disagree": 0}, "on_each_pair's_order": {"agree": 3, "disagree": 0}, "mean_difference": -0.00667, "mean_absolute_difference_as_percent_of_the_mean_size": 1.0, "mean_absolute_difference_in_changes_between_members_as_percent_of_their_mean_size": 3.8}}}]}